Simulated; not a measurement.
{"property": "segregation of a dopant, solute or vacancy to a planar fault", "host": "GaN", "host_structure": "wurtzite", "fault": "I2 stacking fault on (0 0 0 1)", "guest": "P on a site of N, neutral", "series": ["Guests on sites of N at the I2 stacking fault on (0 0 0 1) in wurtzite GaN"], "definition": "A segregation energy is that of the cell with the guest at a site, less that with it at the reference, 12.6 Å from the fault's middle. A negative one means that the fault binds the guest. The record is for this charge alone, which needn't be the stable one.", "method": "r²SCAN, with plane waves and PAW, in a fixed periodic cell of 240 sites, in which the faults lie 26 Å apart and the guest 11.0 Å from its images. The learned potential PET-MAD, which knows no charge, relaxed 24 starts, with the guest or its neighbours pushed off each site. r²SCAN relaxed every atom, from each ideal site, shaken and without symmetry. The plane waves faded out smoothly about a cutoff of 510 eV, with Gaussian smearing of 0.01 eV, and energies are taken to zero width. The k-mesh was 2×2×1, shifted off Γ. The DFT code's search for lower electronic states ran on each final structure, and included magnetic ones. HSE06 and PBEsol repeated the main sites as single points on r²SCAN's structures, at 480 and 480 eV. The structures were scaled by 1.000 for PBEsol, which brings the pure host to that functional's own volume. There is no spin–orbit coupling, and no vibration or temperature. Neighbours are listed out to 2.37 Å, or to 1.22 times the nearest one's distance if that is more.", "known_errors": "No segregation energy has been checked against a measurement. Wider or longer cells moved ten guests' energies by 0.003 eV (3%) on average, and at most by 0.019. A search with about three times the starts, and harder shakes, changed one of 32 cases drawn at random by over 0.01 eV: an interstitial H, by 0.08. None of those guests had a lone pair.", "segregation_energy_on_the_site_nearest_the_fault's_middle_eV": {"r2SCAN": -0.094, "HSE06": -0.111, "PBEsol": -0.074}, "agreement": "The methods agree on the sign. They span 0.037, or 40% of their mean size.", "sites": [{"height_ang": -0.32, "segregation_energy_eV": {"r2SCAN": -0.094, "HSE06": -0.111, "PBEsol": -0.074}, "r2SCAN": {"without_the_guest": {"stacking": "cubic", "neighbours_ang": "3 Ga at 1.947, 1 Ga at 1.954", "bader_charge_e": -1.66}, "neighbours_ang": "3 Ga at 2.198, 1 Ga at 2.211", "move_off_the_site_ang": 0.01, "bader_charge_e": -1.09, "gap_on_a_mesh_that_misses_the_band_edges_eV": 2.87}}, {"height_ang": 2.27, "segregation_energy_eV": {"r2SCAN": -0.051, "HSE06": -0.061, "PBEsol": -0.04}, "r2SCAN": {"without_the_guest": {"stacking": "cubic", "neighbours_ang": "3 Ga at 1.947, 1 Ga at 1.954", "bader_charge_e": -1.66}, "neighbours_ang": "4 Ga at 2.201", "move_off_the_site_ang": 0.02, "bader_charge_e": -1.1, "gap_on_a_mesh_that_misses_the_band_edges_eV": 2.92}}, {"height_ang": -2.92, "segregation_energy_eV": {"r2SCAN": -0.041}, "r2SCAN": {"without_the_guest": {"stacking": "hexagonal", "neighbours_ang": "3 Ga at 1.946, 1 Ga at 1.952", "bader_charge_e": -1.66}, "neighbours_ang": "3 Ga at 2.198, 1 Ga at 2.215", "move_off_the_site_ang": 0.0, "bader_charge_e": -1.1, "gap_on_a_mesh_that_misses_the_band_edges_eV": 2.81}}, {"height_ang": 4.87, "segregation_energy_eV": {"r2SCAN": 0.004}, "r2SCAN": {"without_the_guest": {"stacking": "hexagonal", "neighbours_ang": "3 Ga at 1.946, 1 Ga at 1.952", "bader_charge_e": -1.67}, "neighbours_ang": "3 Ga at 2.200, 1 Ga at 2.208", "move_off_the_site_ang": 0.01, "bader_charge_e": -1.11, "gap_on_a_mesh_that_misses_the_band_edges_eV": 2.92}}, {"height_ang": -10.69, "segregation_energy_eV": {"r2SCAN": 0.0}, "r2SCAN": {"without_the_guest": {"stacking": "hexagonal", "neighbours_ang": "3 Ga at 1.946, 1 Ga at 1.952", "bader_charge_e": -1.67}, "neighbours_ang": "3 Ga at 2.199, 1 Ga at 2.211", "move_off_the_site_ang": 0.02, "bader_charge_e": -1.11, "gap_on_a_mesh_that_misses_the_band_edges_eV": 2.83}}, {"height_ang": 12.64, "role": "the reference", "stands_at_eV": 0.0, "r2SCAN": {"without_the_guest": {"stacking": "hexagonal", "neighbours_ang": "3 Ga at 1.946, 1 Ga at 1.952", "bader_charge_e": -1.67}, "neighbours_ang": "3 Ga at 2.199, 1 Ga at 2.211", "move_off_the_site_ang": 0.02, "bader_charge_e": -1.11, "gap_on_a_mesh_that_misses_the_band_edges_eV": 2.86}}], "change_in_the_fault's_energy_for_each_percent_of_those_sites_mJ_per_m2": {"about": "It's an estimate for dilute guests spread at random, with no segregation. One part sums the energies on the 4 atomic planes of N nearest the fault, and is uncertain by about 0.4, from the reference alone. The other is from the fault's own stress, as each per cent changes the lattice by +0.211%, taken as alike along all axes.", "r2SCAN": -2.5, "its_parts": {"from_the_sites": -3.3, "from_the_lattice": 0.8}}, "relaxation_volume_at_the_reference_from_the_cell's_pressure_r2SCAN_ang3": 14.4, "clean_fault_r2SCAN": {"energy_mJ_per_m2": 52.3, "expansion_along_the_normal_ang": 0.009, "volume_for_each_site_ang3": 11.38}, "perfect_crystal_r2SCAN": {"space_group": "P6_3mc (186)", "unstrained_cell_to_which_the_indices_refer": {"a_ang": 3.184, "b_ang": 3.184, "c_ang": 5.184, "alpha": 90.0, "beta": 90.0, "gamma": 120.0}, "bulk_modulus_at_fixed_shape_and_sites_GPa": 197, "unstrained_gap_eV": 2.37}, "structures_r2SCAN": {"about": "The atoms are those nearest the guest, in Å from it, with z along the fault's normal.", "cell_ang": [[9.551, -5.514, 0.0], [0.0, 11.029, 0.0], [-1.592, -0.919, 25.93]], "at_a_height_of_-0.32_ang": ["P 0.000 0.000 0.000", "Ga 1.792 1.035 0.740", "Ga 0.000 -2.070 0.741", "Ga -1.792 1.035 0.740", "Ga 0.000 0.000 -2.211", "N -1.633 -0.943 -2.657", "N 1.633 -0.943 -2.657", "N 0.000 1.886 -2.657", "N 1.635 2.821 0.013", "N 3.260 0.006 0.013", "N -1.625 -2.826 0.013", "N 1.625 -2.826 0.013", "N -3.260 0.006 0.013", "N -1.635 2.821 0.013", "N 1.635 0.944 2.679", "N 0.000 -1.888 2.679", "N -1.635 0.944 2.679"], "at_the_reference": ["P 0.000 0.000 0.000", "Ga -1.791 1.034 0.750", "Ga 0.000 -2.068 0.750", "Ga 1.791 1.034 0.750", "Ga 0.000 0.000 -2.211", "Ga 0.000 0.000 3.229", "N 1.639 2.817 0.019", "N 3.259 0.010 0.019", "N -1.620 -2.828 0.019", "N 1.620 -2.828 0.019", "N -3.259 0.010 0.019", "N -1.639 2.817 0.019", "N 1.632 0.942 -2.660", "N 0.000 -1.885 -2.660", "N -1.632 0.942 -2.660", "N -1.633 0.942 2.682", "N 0.000 -1.885 2.682", "N 1.633 0.942 2.682"]}, "run_times": ["r²SCAN relaxation of the perfect crystal, in the DFT code (4 atoms): 12 s on 8 vCPUs (AMD EPYC).", "r²SCAN relaxation of a fault, with single points of it and of the perfect crystal, in the DFT code (20 atoms): 42 s on 16 vCPUs (AMD EPYC).", "a search of a guest's sites and forms on the learned potential PET-MAD (240 atoms): 144 s on 16 vCPUs (AMD EPYC).", "r²SCAN runs of the wide cell without a guest, in the DFT code, 2 runs (240 atoms): 33 to 125 s each on 16 vCPUs (AMD EPYC, Intel Xeon).", "r²SCAN relaxation and single point of a guest at one site, in the DFT code, 6 runs (240 atoms): 362 to 1,058 s each on 16 vCPUs (AMD EPYC, Intel Xeon).", "HSE06 single points on r²SCAN's structures, in the DFT code (240 atoms): 4,391 s on 32 vCPUs (Intel Xeon).", "PBEsol search for the perfect crystal's volume, in the DFT code (4 atoms): 4 s on 8 vCPUs (AMD EPYC).", "PBEsol single points on r²SCAN's structures, in the DFT code, 3 runs (240 atoms): 187 to 428 s each on 16 vCPUs (AMD EPYC, AMD EPYC 9755, Intel Xeon 6975P-C)."]}